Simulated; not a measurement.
{"title": "S (adatom) + Ge (top layer) → S (top layer) + Ge (adatom), on Si(001)-2×1, with its top layer of Ge", "sort": "incorporation of an adatom", "process": "epitaxy on Si from the vapour, or its doping, pretreatment or contamination", "equation": "S (adatom) + Ge (top layer) → S (top layer) + Ge (adatom)", "surface": "Si(001)-2×1, with its top layer of Ge: rows of dimers, eight to a cell. It is clean.", "series": [{"series": "incorporation of an adatom, as the dopant changes (crystal: Si; face: (001)-2×1; cover: none; top layers: with its top layer of Ge)", "what_changes": "the dopant", "here": "S"}, {"series": "incorporation of an adatom, as the top layers change (dopant: S; crystal: Si; face: (001)-2×1; cover: none)", "what_changes": "the top layers", "here": "with its top layer of Ge"}], "method": {"slab": "The slab has 7 atomic layers, and was built at the bulk's r²SCAN+rVV10 lattice constants. Its lowest two layers are held, as is the underside's ending of H. The top's reconstruction and cover were chosen, and weren't tested against others. For this record DFT relaxed all but the 64 held atoms of the slab's 145 (Ge₁₆Si₉₆H₃₂S), in a periodic cell of 15.37 by 15.37 Å at 90° (2.36 nm²) that is 22.5 Å high. Any DFT that went into making the slab beforehand, as for its lattice constants, was done in our DFT code, another plane-wave PAW code.", "dft": "Plane-wave PAW DFT in VASP 6.6.1, with a cutoff of 500 eV, the single k-point (0.25, 0.25), Gaussian smearing of 0.02 eV and a dipole correction. The PAW datasets are VASP's Ge_d, H_GW, S_h and Si, whose projectors are applied in real space on slabs. Structures were converged on r²SCAN+rVV10's own forces, to 0.03 eV/Å unless a doubt says otherwise, by our optimiser, in which a learned potential only chooses the next point. Each energy is then a single point from a fresh start, with its total moment held at a whole number. Where a closed shell on a slab had orbitals that polarise easily, or a narrow gap, a start with opposed moments was tried too, and a triplet if that won, if the gap was narrow or, in r²SCAN+rVV10, if one atom had filled and empty levels close together. A molecule with a small gap was tried at other total moments. Other methods began from r²SCAN+rVV10's moments, and on a slab kept an open shell's total. The lowest state is given, and that search can miss a lower one. The values in HSE06-D3(BJ), rev-vdW-DF2 and RPBE are such single points on r²SCAN+rVV10's structures, and not those methods' own minima or saddles. RPBE has no dispersion term, so can put a state that dispersion binds, as it does a large adsorbed molecule, far too high. Short launches in RPBE start each run, seed its spins, and print the charges of r²SCAN+rVV10's orbitals, which they then hold still. Their energies and forces, of which VASP can warn, aren't used.", "search": "Where a state's sites or forms were searched, that was done with the potential PET-MAD (PET-MAD-S 1.6, learned from r²SCAN without spin), with D3(BJ) added. DFT relaxed the lowest few, and its lowest is given, passing over any that were seen to have split or swapped atoms. A lower form may exist."}, "known_errors": ["This sort of energy hasn't been checked against measurements. These checks, and any counts of repeated searches, are from calculations in our DFT code, another code. On our DFT code's structures for 81 cases, VASP's barriers and energies differed from that code's by a mean 0.016 eV in r²SCAN+rVV10 (1.4% of their mean size), by 0.009 eV or less in HSE06-D3(BJ) and RPBE (under 1%), and by 0.031 eV in rev-vdW-DF2 (3%). In the 38 quickest of 64 cases that were repeated whole, r²SCAN+rVV10's values differed by a median 0.013 eV (1%). But three of those searches ended with another path or site, and had values up to fourfold, or 1.5 eV, apart.", "In our DFT code, a finer k-mesh moved barriers and reaction energies by under 0.01 eV on average (under 1%), and by 0.17 eV at most.", "Energies are electronic ones, extrapolated to no smearing, with no zero-point, thermal or entropy terms and no spin–orbit coupling. They hold for this slab and coverage, and the slab's size wasn't varied for this case."], "values": [{"quantity": "incorporation energy", "definition": "The change in energy as an adatom of S and one Ge atom of the top layer swap roles, which is negative where that is favoured. Each adatom is in the lowest place that was found near the site, other than those in which it enters the lattice, which can be lower. No path between the two was calculated.", "eV": {"r²SCAN+rVV10": -0.41, "HSE06-D3(BJ)": -0.36, "rev-vdW-DF2": -0.65, "RPBE": -0.52}, "agreement": "The slab's 3 methods with dispersion agree on the sign, and span 0.29 eV, or 71% of r²SCAN+rVV10's value. RPBE, without dispersion, has the same sign as r²SCAN+rVV10."}], "notes": ["HSE06-D3(BJ)'s exact exchange is on VASP's coarser grid (PRECFOCK = Fast). "], "states": {"about": "All of these are r²SCAN+rVV10's, unless a key names another method. An atom's number is its place in the cell, and a bonded neighbour is any atom within about 1.3 times the sum of the covalent radii, which at a saddle can be a mere contact. A slab's gap and edges are those of the whole thin slab at its k-points, surface states and underside included, so they aren't the material's own. Those points omit Γ, so they can overstate even the slab's gap, and serve only to compare states. The dipole is the whole cell's, and is positive where its positive end is on top. Bader's charges are left out where their basins were doubtful, and on a slab with covalent bonds between like atoms, where their signs can mislead. Hirshfeld's are on another scale, and are usually several times smaller. ", "each": [{"state": "S as an adatom", "formula": "Ge₁₆Si₉₆H₃₂S", "forms_relaxed_by_dft": 8, "bonded_neighbours_Å": {"S145": "Ge12 2.24, Ge11 2.29", "Ge11": "S145 2.29, Si27 2.38, Si23 2.38, Ge12 2.46"}, "hirshfeld_charges_e": {"S145": -0.16, "Ge11": 0.04}, "gap_eV": {"r²SCAN+rVV10": 0.73, "HSE06-D3(BJ)": 1.08}, "band_edges_from_the_vacuum_eV": {"r²SCAN+rVV10": {"highest_filled": -5.29, "lowest_empty": -4.56}, "HSE06-D3(BJ)": {"highest_filled": -5.39, "lowest_empty": -4.31}}, "dipole_e_Å": -0.2, "positions_Å": "Ge11 8.29 7.69 14.80; Ge12 10.75 7.69 14.82; Si23 7.77 5.59 13.80; Si27 7.77 9.78 13.80; S145 9.55 7.69 16.71"}, {"state": "S in the top layer, and the Ge atom that it displaced as an adatom nearby", "formula": "Ge₁₆Si₉₆H₃₂S", "forms_relaxed_by_dft": 8, "bonded_neighbours_Å": {"Ge145": "Ge6 2.46, Ge10 2.58, Si22 2.49", "S11": "Si27 2.26, Si23 2.27, Ge12 2.60"}, "hirshfeld_charges_e": {"Ge145": 0.07, "S11": -0.07}, "gap_eV": {"r²SCAN+rVV10": 0.72, "HSE06-D3(BJ)": 1.06}, "band_edges_from_the_vacuum_eV": {"r²SCAN+rVV10": {"highest_filled": -5.18, "lowest_empty": -4.45}, "HSE06-D3(BJ)": {"highest_filled": -5.26, "lowest_empty": -4.2}}, "dipole_e_Å": -0.07, "positions_Å": "Ge6 2.98 3.92 15.05; Ge10 3.21 7.61 15.23; S11 8.15 7.69 14.86; Ge12 10.70 7.68 15.36; Si22 3.80 5.84 13.58; Si23 7.79 5.77 13.71; Si27 7.83 9.62 13.72; Ge145 4.61 5.55 15.92"}]}, "run_times": ["relaxations with the learned potential PET-MAD and D3(BJ), 2 runs (145 atoms): 313 to 713 s each on 8 vCPUs (AMD EPYC).", "r²SCAN+rVV10 relaxation in VASP, with the learned potential PET-MAD choosing the steps, 16 runs (145 atoms): 1,065 to 3,483 s each on 32 vCPUs (AMD EPYC, Intel Xeon).", "r²SCAN+rVV10 single point in VASP, after a rough start in RPBE, 16 runs (145 atoms): 1,578 to 3,354 s each on 32 vCPUs (AMD EPYC, Intel Xeon).", "rev-vdW-DF2 single point in VASP, after a rough start in RPBE, 2 runs (145 atoms): 579 to 1,166 s each on 16 vCPUs (AMD EPYC, Intel Xeon).", "RPBE single point in VASP, after a rough start in RPBE, 2 runs (145 atoms): 330 to 927 s each on 16 vCPUs (AMD EPYC).", "HSE06-D3(BJ) single point in VASP, after a rough start in RPBE, 2 runs (145 atoms): 2,204 to 2,487 s each on 32 vCPUs (AMD EPYC)."]}